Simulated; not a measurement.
{"material": "amorphous Mg₅₃Si₄₇ oxynitride with 5% N", "family": "silicate, aluminate and oxynitride glasses", "design": {"Al": 0, "Mg": 53, "Sr": 0, "La": 0, "Y": 0, "Sc": 0, "Ta": 0, "Ti": 0, "nitrogen": 5}, "nominal_atomic_percent": {"Mg": 21.77, "Si": 19.31, "O": 55.97, "N": 2.95}, "method": "One small cell of this glass, which a learned potential quenched from the melt. r²SCAN in the DFT code relaxed the atoms without spin, in a cell whose volume the potential had set, and HSE06 was run on the result. A gap lies between a cell's highest filled and lowest empty levels at Γ, so tail and defect states count. The formation energy is from the elements' crystals and O₂ and N₂ molecules, with no correction. The quench is many orders of magnitude faster than any real melt's, and the glass has no hydrogen or pores, so a deposited film may be denser or lighter. This composition may crystallise, unmix or lose nitrogen when it is really melted.", "check_against_measurements": "None of these values has been checked against measurements.", "atoms_in_the_cell": {"Mg": 17, "N": 2, "O": 44, "Si": 15}, "shows_crystalline_order": false, "formation_energy_ev_per_atom": -2.828, "r2scan_gap_ev": 3.447, "hse06_gap_ev": 4.385, "relaxation": {"converged": true, "steps": 7, "energy_change_ev": -0.088, "largest_force_left_ev_per_angstrom": 0.012}, "structure_from_the_learned_potential": {"cubic_cell_side_angstrom": 9.874, "positions_angstrom": {"Mg": [[8.009, 6.977, 9.385], [5.222, 5.807, 8.119], [4.356, 7.582, 5.453], [1.68, 8.832, 5.254], [8.643, 8.906, 4.23], [1.649, 7.958, 0.007], [9.495, 6.435, 6.193], [1.094, 1.206, 3.359], [7.091, 1.074, 9.319], [1.98, 4.332, 4.876], [5.893, 4.168, 1.007], [0.036, 9.354, 7.643], [2.52, 4.327, 9.693], [0.551, 3.774, 2.065], [5.406, 4.271, 5.454], [4.347, 5.948, 3.066], [6.27, 8.884, 2.425]], "N": [[3.336, 9.247, 0.672], [4.314, 0.947, 8.088]], "O": [[4.765, 2.028, 2.865], [7.504, 7.565, 3.273], [0.469, 2.035, 7.692], [1.084, 5.213, 3.224], [9.471, 8.322, 0.131], [6.694, 0.371, 3.8], [6.65, 3.054, 4.338], [1.671, 9.706, 8.678], [4.112, 3.99, 8.492], [2.849, 6.744, 4.327], [8.758, 5.683, 7.94], [6.283, 5.343, 2.497], [5.781, 2.445, 9.842], [2.399, 9.604, 3.396], [3.907, 4.331, 1.559], [5.761, 9.105, 6.326], [8.207, 3.099, 8.671], [8.823, 2.87, 5.737], [9.219, 1.189, 0.096], [2.08, 6.188, 9.006], [3.734, 6.522, 7.014], [0.37, 7.581, 4.303], [7.871, 9.8, 7.889], [6.514, 7.498, 8.205], [4.529, 8.013, 2.731], [6.823, 5.223, 9.535], [2.114, 2.675, 2.54], [9.525, 9.852, 2.497], [3.379, 9.317, 5.936], [8.14, 5.157, 4.475], [8.19, 7.989, 6.081], [3.026, 2.062, 9.791], [4.988, 1.616, 5.532], [0.644, 3.574, 0.106], [1.977, 7.438, 2.013], [6.446, 4.499, 7.078], [9.05, 2.943, 3.086], [1.139, 7.694, 6.987], [3.826, 4.09, 4.136], [0.14, 0.338, 5.672], [1.463, 2.46, 5.133], [7.32, 9.569, 0.911], [1.383, 5.244, 6.472], [5.681, 6.192, 4.778]], "Si": [[4.426, 2.46, 8.948], [3.127, 8.736, 2.235], [8.253, 3.493, 4.344], [5.795, 1.642, 4.09], [3.61, 3.204, 2.744], [1.466, 6.755, 3.447], [7.604, 4.574, 8.206], [7.094, 8.57, 7.133], [6.97, 6.132, 3.73], [2.131, 6.396, 7.366], [9.683, 2.522, 9.106], [3.016, 0.434, 9.306], [0.273, 1.951, 6.06], [8.957, 9.649, 1.003], [4.546, 0.355, 6.508]]}}, "structure_relaxed_by_dft": {"cubic_cell_side_angstrom": 9.874, "positions_angstrom": {"Mg": [[8.037, 6.983, 9.329], [5.239, 5.846, 8.109], [4.35, 7.588, 5.467], [1.683, 8.82, 5.285], [8.68, 8.884, 4.233], [1.671, 7.967, 0.019], [9.499, 6.444, 6.175], [1.16, 1.164, 3.351], [7.054, 1.035, 9.316], [1.974, 4.332, 4.895], [5.91, 4.179, 1.017], [0.054, 9.392, 7.675], [2.518, 4.297, 9.658], [0.537, 3.763, 2.06], [5.381, 4.279, 5.468], [4.341, 5.949, 3.094], [6.266, 8.904, 2.446]], "N": [[3.342, 9.254, 0.702], [4.371, 0.925, 8.117]], "O": [[4.76, 2.043, 2.855], [7.497, 7.572, 3.282], [0.444, 2.029, 7.664], [1.076, 5.203, 3.227], [9.488, 8.335, 0.123], [6.697, 0.407, 3.776], [6.611, 3.076, 4.352], [1.71, 9.723, 8.666], [4.118, 3.986, 8.479], [2.846, 6.719, 4.36], [8.748, 5.679, 7.911], [6.286, 5.344, 2.513], [5.799, 2.464, 9.853], [2.429, 9.572, 3.437], [3.903, 4.338, 1.558], [5.773, 9.103, 6.284], [8.189, 3.11, 8.658], [8.805, 2.844, 5.694], [9.216, 1.183, 0.075], [2.061, 6.174, 9.02], [3.72, 6.528, 7.036], [0.387, 7.567, 4.314], [7.864, 9.801, 7.873], [6.531, 7.503, 8.166], [4.548, 8.004, 2.776], [6.82, 5.245, 9.519], [2.113, 2.666, 2.528], [9.55, 9.854, 2.486], [3.371, 9.295, 6.0], [8.129, 5.168, 4.5], [8.191, 7.988, 6.061], [3.062, 2.063, 9.793], [4.949, 1.601, 5.517], [0.641, 3.559, 0.085], [2.007, 7.42, 2.029], [6.431, 4.496, 7.082], [8.966, 3.007, 3.029], [1.126, 7.695, 7.012], [3.813, 4.098, 4.138], [0.133, 0.324, 5.666], [1.44, 2.449, 5.101], [7.321, 9.559, 0.92], [1.377, 5.248, 6.48], [5.67, 6.194, 4.789]], "Si": [[4.452, 2.468, 8.95], [3.155, 8.725, 2.259], [8.213, 3.506, 4.326], [5.781, 1.652, 4.09], [3.604, 3.214, 2.742], [1.485, 6.741, 3.459], [7.597, 4.585, 8.193], [7.101, 8.582, 7.1], [6.964, 6.137, 3.752], [2.112, 6.396, 7.385], [9.66, 2.517, 9.081], [3.046, 0.433, 9.328], [0.255, 1.935, 6.03], [8.951, 9.648, 1.005], [4.552, 0.342, 6.519]]}}, "run_times": ["a learned potential's quench at 7 K/ps in LAMMPS, 4 melts to a run, 4 runs (399 to 402 atoms): 3,713 to 4,321 s each on 4 vCPUs (AMD EPYC).", "a learned potential's quench of 6 small cells in LAMMPS (78 atoms): 235 s on 4 vCPUs (AMD EPYC).", "r²SCAN relaxation, 6 runs (78 to 80 atoms): 22 to 60 s each on 16 vCPUs (AMD EPYC, Intel Xeon).", "r²SCAN single point, 6 runs (78 to 80 atoms): 6 to 27 s each on 16 vCPUs (AMD EPYC, Intel Xeon).", "HSE06 single point, 6 runs (78 to 80 atoms): 14 to 36 s each on 16 vCPUs (AMD EPYC, Intel Xeon)."]}